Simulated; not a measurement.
{"material": "Cmc2₁ Y₃GaO₆(110) on P-3m1 Mg₃Sb₂(10-11)", "family": "junctions of semiconductors and insulators", "design": {"substrate": "Mg3Sb2", "film": "Y3GaO6", "fit": 1}, "method": "One abrupt interface between two stoichiometric slabs in vacuum, at 0 K, with the film strained to the substrate. Indices are on the axes of each space group's standard setting. Each crystal was relaxed beforehand in r²SCAN+rVV10 in VASP. The learned potential PET-MAD ranked its faces and endings, and with D3 chose the arrangement, and but for magnetic metals and some other magnets set the film's thinning and inner displacements and each slab's far face, which DFT holds as they are. r²SCAN+rVV10 in our DFT code (PAW, 480 eV, dipole correction) relaxed up to 6 Å on each side of the interface, and the same atoms of each slab alone, for up to three pairs of endings. The values are those of the pair with the highest work of separation less the cost of its two cuts, which is the potential's less what the bare slabs gain in DFT. Band edges are those of the unstrained bulk crystals in HSE06, plus any spin–orbit shift from r²SCAN in VASP, lined up by the atoms' potentials in each slab's middle, and followed to the interface along any field there.", "check_against_measurements": {"summary": "The valence offsets were compared with published measurements on 103 pairs, whatever face was measured, and the conduction offsets on 40, many of them derived from measured gaps. They were 0.91 and 0.93 eV off (root mean square). Half of the valence offsets were within 0.38 eV, but 19 missed by over 1 eV, and the worst by 3.9 eV. Sorted afterwards, those with a face that is said to be made neutral by a partly filled plane, or with a warning of a field, did no better than predicting no change, and those with a gap of over 6 eV were about 1.2 eV off. The work and the dipole are unchecked. About a fifth of the library was added after this comparison: most of its magnets, ordered alloys and semimetals, every crystal of over 24 atoms, and those with Pr, Nd or a noble gas.", "properties": {"valence offset": {"bar": "missed, with a mean error in a change of 0.92 eV, against a bar of 0.35 and 1.76 for predicting no change", "least_change_taken_as_resolved": "0.95 eV"}, "conduction offset": {"bar": "missed, with a mean error in a change of 0.70 eV, against a bar of 0.35 and 1.42 for predicting no change", "least_change_taken_as_resolved": "0.95 eV"}}}, "warnings": ["Nothing tests how far the two crystals would react in time, or whether this interface could be grown. Other faces, endings or oxygen contents can give very different values."], "caution": "Some of these results are doubtful; see the notes after them.", "substrate": {"formula": "Mg3Sb2", "space_group": "P-3m1", "lattice_lengths_A": [4.559, 4.559, 7.203], "face": "(10-11)", "cells_in_the_ending": 1, "outer_planes_before_relaxing": "Mg, Sb at 0.7 Å, Mg at 1.0 Å, Sb at 1.4 Å", "on_the_relaxed_bare_face": "each element's outermost atom lies at a depth of 0.0 Å for Mg and 0.4 Å for Sb", "hse06_gap_eV": 0.52, "r2scan_rvv10_gap_without_spin_orbit_coupling_eV": 0.54, "spin_orbit_coupling_included": true, "bare_ionisation_energy_eV": 3.74, "bare_electron_affinity_eV": 3.23}, "film": {"formula": "Y3GaO6", "space_group": "Cmc2_1", "lattice_lengths_A": [8.82, 11.061, 5.396], "face": "(110)", "cells_in_the_ending": 1, "outer_planes_before_relaxing": "O, YO at 0.4 Å, GaO at 1.1 Å, YO at 1.9 Å", "on_the_relaxed_bare_face": "each element's outermost atom lies at a depth of 0.0 Å for O, 0.3 Å for Y and 0.7 Å for Ga", "note": "The lattice lengths are the unstrained crystal's, and the bare levels the strained film's.", "hse06_gap_eV": 5.43, "r2scan_rvv10_gap_without_spin_orbit_coupling_eV": 4.34, "spin_orbit_coupling_included": true, "bare_ionisation_energy_eV": 6.44, "bare_electron_affinity_eV": 1.01}, "fit": "2 cells of Y₃GaO₆(110) on 2 of Mg₃Sb₂(10-11), with [1-1-2] along [2-1-1-3], in 74.9 Å² and 190 atoms; the film is strained by +2.6% and −4.3% in the plane and +1.1% along its normal", "values": {"valence_offset_eV": -4.27, "conduction_offset_eV": 0.65, "work_of_separation_J_per_m2": 1.09, "shortest_distance_across_A": 2.01, "interface_dipole_eV": -1.57, "alignment": "straddling (type I), with the lower conduction edge in Mg₃Sb₂ and the higher valence edge in Mg₃Sb₂"}, "standard_errors": {}, "definitions": {"valence_offset_eV": "The film's valence edge less the substrate's.", "conduction_offset_eV": "The film's conduction edge less the substrate's.", "work_of_separation_J_per_m2": "The energy to part the interface into two relaxed slabs, with the film still strained.", "shortest_distance_across_A": "The shortest distance between an atom of the substrate and one of the film.", "interface_dipole_eV": "How far joining raises the film's levels against the substrate's, from where a common vacuum level puts them."}, "search": ["the learned potential PET-MAD, with D3's dispersion, relaxed 32 placings, and has a work of separation of 1.20 J/m² for this one", "Mg₃Sb₂ ends, before relaxing and in one cell of its face, in Mg, Sb at 0.7 Å, Mg at 1.0 Å, Sb at 1.4 Å", "Y₃GaO₆ ends, before relaxing and in one cell of its face, in O, YO at 0.4 Å, GaO at 1.1 Å, YO at 1.9 Å"], "other_endings": [], "bonding": "shortest distance across 2.01 Å (O–Mg, the film's atom first); contacts within 1.17 times their covalent radii and 0.7 Å of both atoms' shortest: O–Mg 6.7 per nm² at 2.01–2.15 Å, Y–Sb 6.7 per nm² at 3.22–3.61 Å, Y–Mg 1.3 per nm² at 3.55 Å", "structure": {"cell_A": [[2.28, 8.214, 0.0], [-9.118, 0.0, 0.0], [0.0, 0.0, 57.6]], "symbols": "Mg Sb Mg Sb Mg Mg Sb Mg Sb Mg Mg Sb Mg Sb Mg Mg Sb Mg Sb Mg Mg Sb Mg Sb Mg Mg Sb Mg Sb Mg Mg Sb Mg Sb Mg Mg Sb Mg Sb Mg Mg Sb Mg Sb Mg Mg Sb Mg Sb Mg Mg Sb Mg Sb Mg Mg Sb Mg Sb Mg Mg Sb Mg Sb Mg Mg Sb Mg Sb Mg O Y O Ga O Y O O Y O O Y O O Y O Ga O Y O O Y O Ga O Y O O Y O O Y O O Y O Ga O Y O O Y O Ga O Y O O Y O O Y O O Y O Ga O Y O O Y O Ga O Y O O Y O O Y O O Y O Ga O Y O O Y O Ga O Y O O Y O O Y O O Y O Ga O Y O O Y O Ga O Y O O Y O O Y O O Y O Ga O Y O", "substrate_atoms": 70, "positions_from_the_learned_potential_A": [[-4.56, 1.53, 6.71], [-2.28, 3.07, 7.08], [-4.56, 5.12, 7.77], [-2.28, 7.11, 7.72], [-2.28, 0.37, 8.56], [-2.28, 3.33, 9.91], [-4.56, 4.88, 10.64], [-2.28, 7.0, 10.85], [-2.28, 0.79, 11.34], [-4.56, 2.31, 12.02], [-4.56, 5.25, 13.4], [-2.28, 6.77, 14.07], [-2.28, 0.62, 14.44], [-4.56, 2.69, 14.81], [-2.28, 4.21, 15.48], [-2.28, 7.15, 16.86], [-2.28, 0.45, 17.54], [-4.56, 2.52, 17.9], [-2.28, 4.59, 18.27], [-4.56, 6.1, 18.94], [-2.28, 0.84, 20.33], [-4.56, 2.35, 21.0], [-2.28, 4.42, 21.36], [-4.56, 6.49, 21.73], [-2.28, 8.0, 22.4], [-4.56, 2.73, 23.79], [-2.29, 4.22, 24.41], [-4.63, 6.34, 24.95], [-4.73, 0.25, 25.1], [-2.26, 1.54, 25.77], [-2.56, 4.58, 27.15], [-4.52, 6.34, 28.13], [-2.17, 7.86, 27.74], [-2.49, 1.69, 28.54], [-3.92, 4.41, 30.07], [-0.0, 1.53, 6.71], [-6.84, 3.07, 7.08], [-0.0, 5.12, 7.77], [-6.84, 7.11, 7.72], [-6.84, 0.37, 8.56], [-6.84, 3.33, 9.91], [-0.0, 4.88, 10.64], [-6.83, 7.0, 10.85], [-6.84, 0.79, 11.34], [0.0, 2.31, 12.02], [-0.0, 5.25, 13.4], [-6.84, 6.77, 14.07], [-6.84, 0.62, 14.44], [-0.0, 2.69, 14.81], [-6.84, 4.21, 15.48], [-6.84, 7.15, 16.86], [-6.84, 0.45, 17.54], [0.0, 2.52, 17.9], [-6.84, 4.59, 18.27], [0.0, 6.1, 18.94], [-6.84, 0.84, 20.33], [0.0, 2.35, 21.0], [-6.84, 4.42, 21.36], [-0.0, 6.49, 21.73], [-6.84, 8.0, 22.4], [-0.0, 2.73, 23.79], [-6.83, 4.24, 24.54], [0.13, 6.23, 24.97], [-9.05, 0.17, 25.15], [-6.96, 1.78, 26.21], [-6.77, 4.87, 27.34], [-0.12, 6.02, 27.88], [-0.16, 0.52, 29.98], [-6.91, 2.57, 29.08], [-0.47, 3.57, 29.03], [-6.29, 3.88, 50.89], [-7.48, 2.1, 50.62], [-0.48, 1.8, 50.66], [-1.22, 0.19, 50.16], [-6.73, 7.19, 49.84], [-4.03, 1.09, 49.22], [-6.33, 0.92, 49.32], [-7.99, 3.07, 48.79], [-1.14, 2.92, 48.67], [-1.92, 0.77, 48.44], [-4.69, 2.03, 47.31], [-7.1, 1.91, 47.16], [-5.59, 8.05, 46.93], [-0.19, 2.12, 46.62], [-0.92, 0.06, 46.52], [-6.61, 3.8, 45.91], [-4.25, 1.16, 45.74], [-6.02, 1.06, 45.16], [-4.65, 7.27, 45.01], [-7.07, 6.67, 44.67], [-1.42, 0.89, 44.1], [-6.12, 2.92, 43.79], [0.71, 2.72, 43.68], [0.13, 1.07, 43.05], [-5.34, 8.08, 42.9], [-6.34, 6.08, 42.32], [-5.15, 1.83, 42.17], [-6.69, 4.0, 41.91], [0.16, 3.82, 41.62], [-0.66, 1.63, 41.45], [-6.81, 7.06, 40.37], [-5.83, 2.84, 40.21], [-6.62, 0.74, 39.92], [-8.04, 3.03, 39.67], [-8.77, 0.96, 39.5], [-1.91, 0.61, 38.93], [-6.4, 6.18, 38.78], [-4.75, 1.97, 38.19], [-3.38, 8.18, 38.04], [-5.8, 7.58, 37.7], [-0.15, 1.8, 37.13], [0.85, 7.94, 36.82], [-7.14, 3.63, 36.71], [-7.71, 1.98, 36.11], [-6.35, 0.77, 35.9], [-5.09, 6.99, 35.38], [1.81, 6.85, 35.2], [-2.02, 0.79, 34.86], [-7.68, 4.74, 34.65], [0.64, 2.52, 34.48], [-5.59, 7.87, 33.38], [1.19, 7.88, 33.23], [-5.28, 1.75, 33.05], [-6.76, 3.99, 32.59], [-7.42, 1.81, 32.6], [-0.54, 1.48, 31.81], [-5.07, 7.03, 31.76], [-6.81, 7.04, 31.04], [-4.49, 1.04, 31.08], [-6.5, 0.27, 31.12], [-0.59, 7.98, 50.89], [-1.78, 6.21, 50.62], [-3.9, 5.9, 50.66], [-4.64, 4.29, 50.16], [-3.31, 3.08, 49.84], [-7.45, 5.2, 49.22], [-0.63, 5.03, 49.32], [-2.29, 7.18, 48.79], [-4.56, 7.02, 48.67], [-5.34, 4.88, 48.44], [1.01, 6.13, 47.31], [-1.4, 6.02, 47.16], [-2.17, 3.94, 46.93], [-3.61, 6.23, 46.62], [-4.34, 4.17, 46.52], [-0.91, 7.91, 45.91], [1.44, 5.26, 45.74], [-0.32, 5.16, 45.16], [-1.23, 3.16, 45.01], [-3.65, 2.56, 44.67], [-4.84, 4.99, 44.1], [-0.42, 7.03, 43.79], [-2.71, 6.83, 43.68], [-3.29, 5.18, 43.05], [-1.92, 3.97, 42.9], [-2.92, 1.97, 42.32], [0.55, 5.94, 42.17], [-1.0, 8.1, 41.91], [-3.26, 7.93, 41.62], [-4.08, 5.73, 41.45], [-3.39, 2.96, 40.37], [-0.13, 6.94, 40.21], [-0.92, 4.85, 39.92], [-2.34, 7.14, 39.67], [-3.07, 5.07, 39.5], [-5.33, 4.72, 38.93], [-2.99, 2.07, 38.78], [0.95, 6.08, 38.19], [0.04, 4.07, 38.04], [-2.38, 3.48, 37.7], [-3.57, 5.91, 37.13], [-4.85, 3.84, 36.82], [-1.44, 7.74, 36.71], [-2.02, 6.08, 36.11], [-0.65, 4.88, 35.9], [-1.64, 2.87, 35.4], [-3.85, 2.75, 35.22], [-5.44, 4.91, 34.93], [-4.26, 0.63, 34.66], [-2.78, 6.63, 34.48], [-2.05, 3.81, 33.42], [-4.51, 3.79, 33.3], [0.42, 5.83, 32.95], [-1.1, 8.03, 32.47], [-1.76, 5.91, 32.63], [-3.98, 5.56, 31.81], [-1.66, 2.94, 31.81], [-3.47, 2.96, 31.34], [1.33, 5.09, 31.05], [-0.85, 4.35, 30.9]], "relaxed_positions_A": [[-4.56, 1.53, 6.71], [-2.28, 3.07, 7.08], [-4.56, 5.12, 7.77], [-2.28, 7.11, 7.72], [-2.28, 0.37, 8.56], [-2.28, 3.33, 9.91], [-4.56, 4.88, 10.64], [-2.28, 7.0, 10.85], [-2.28, 0.79, 11.34], [-4.56, 2.31, 12.02], [-4.56, 5.25, 13.4], [-2.28, 6.77, 14.07], [-2.28, 0.62, 14.44], [-4.56, 2.69, 14.81], [-2.28, 4.21, 15.48], [-2.28, 7.15, 16.86], [-2.28, 0.45, 17.54], [-4.56, 2.52, 17.9], [-2.28, 4.59, 18.27], [-4.56, 6.1, 18.94], [-2.28, 0.84, 20.33], [-4.56, 2.35, 21.0], [-2.28, 4.42, 21.36], [-4.56, 6.49, 21.73], [-2.28, 8.0, 22.4], [-4.56, 2.73, 23.79], [-2.28, 4.21, 24.52], [-4.61, 6.29, 24.8], [-4.7, 0.21, 25.1], [-2.24, 1.52, 25.78], [-2.5, 4.55, 27.28], [-4.43, 6.28, 28.3], [-2.14, 7.84, 27.74], [-2.49, 1.67, 28.57], [-4.04, 4.08, 30.08], [-0.0, 1.53, 6.71], [-6.84, 3.07, 7.08], [-0.0, 5.12, 7.77], [-6.84, 7.11, 7.72], [-6.84, 0.37, 8.56], [-6.84, 3.33, 9.91], [-0.0, 4.88, 10.64], [-6.83, 7.0, 10.85], [-6.84, 0.79, 11.34], [0.0, 2.31, 12.02], [0.0, 5.25, 13.4], [-6.84, 6.77, 14.07], [-6.84, 0.62, 14.44], [0.0, 2.69, 14.81], [-6.84, 4.21, 15.48], [-6.84, 7.15, 16.86], [-6.84, 0.45, 17.54], [0.0, 2.52, 17.9], [-6.84, 4.59, 18.27], [0.0, 6.1, 18.94], [-6.84, 0.84, 20.33], [0.0, 2.35, 21.0], [-6.84, 4.42, 21.36], [0.0, 6.49, 21.73], [-6.84, 8.0, 22.4], [0.0, 2.73, 23.79], [-6.85, 4.21, 24.68], [0.11, 6.28, 25.08], [-9.01, 0.15, 25.19], [-6.92, 1.75, 26.26], [-6.71, 4.91, 27.44], [-0.09, 6.02, 28.21], [-0.26, 0.21, 30.0], [-6.78, 2.5, 29.17], [-0.42, 3.39, 29.1], [-6.26, 3.6, 50.93], [-7.46, 1.82, 50.66], [-0.46, 1.52, 50.7], [-1.19, -0.09, 50.21], [-6.71, 6.91, 49.88], [-4.01, 0.82, 49.26], [-6.31, 0.65, 49.37], [-7.96, 2.79, 48.84], [-1.12, 2.64, 48.72], [-1.89, 0.5, 48.49], [-4.66, 1.75, 47.36], [-7.07, 1.64, 47.2], [-5.57, 7.77, 46.98], [-0.16, 1.85, 46.66], [-0.9, -0.21, 46.57], [-6.58, 3.53, 45.95], [-4.23, 0.88, 45.79], [-6.0, 0.78, 45.2], [-4.62, 6.99, 45.05], [-7.05, 6.39, 44.71], [-1.39, 0.61, 44.14], [-6.09, 2.65, 43.83], [0.74, 2.45, 43.73], [0.15, 0.8, 43.09], [-5.31, 7.8, 42.94], [-6.32, 5.81, 42.36], [-5.12, 1.56, 42.21], [-6.67, 3.72, 41.95], [0.19, 3.55, 41.66], [-0.64, 1.35, 41.49], [-6.79, 6.79, 40.41], [-5.8, 2.56, 40.26], [-6.59, 0.47, 39.97], [-8.01, 2.76, 39.71], [-8.75, 0.69, 39.55], [-1.88, 0.34, 38.97], [-6.38, 5.9, 38.82], [-4.73, 1.7, 38.24], [-3.35, 7.91, 38.08], [-5.78, 7.31, 37.75], [-0.12, 1.53, 37.17], [0.88, 7.67, 36.86], [-7.11, 3.36, 36.76], [-7.69, 1.71, 36.13], [-6.32, 0.49, 35.97], [-5.06, 6.73, 35.39], [1.84, 6.59, 35.26], [-2.0, 0.51, 34.94], [-7.67, 4.47, 34.69], [0.64, 2.24, 34.53], [-5.55, 7.61, 33.42], [1.21, 7.62, 33.27], [-5.3, 1.47, 33.11], [-6.77, 3.73, 32.7], [-7.43, 1.56, 32.59], [-0.57, 1.19, 31.84], [-5.05, 6.78, 31.76], [-6.83, 6.8, 31.16], [-4.48, 0.75, 31.1], [-6.51, 0.05, 31.16], [-0.56, 7.71, 50.93], [-1.76, 5.93, 50.66], [-3.88, 5.63, 50.7], [-4.61, 4.02, 50.21], [-3.29, 2.8, 49.88], [-7.43, 4.92, 49.26], [-0.61, 4.75, 49.37], [-2.27, 6.9, 48.84], [-4.54, 6.75, 48.72], [-5.31, 4.61, 48.49], [1.03, 5.86, 47.36], [-1.37, 5.74, 47.2], [-2.15, 3.67, 46.98], [-3.58, 5.95, 46.66], [-4.32, 3.89, 46.57], [-0.88, 7.64, 45.95], [1.47, 4.99, 45.79], [-0.3, 4.89, 45.2], [-1.2, 2.89, 45.05], [-3.63, 2.29, 44.71], [-4.81, 4.72, 44.14], [-0.39, 6.75, 43.83], [-2.68, 6.55, 43.73], [-3.27, 4.9, 43.09], [-1.89, 3.69, 42.94], [-2.9, 1.7, 42.36], [0.58, 5.66, 42.21], [-0.97, 7.83, 41.95], [-3.23, 7.66, 41.66], [-4.06, 5.46, 41.49], [-3.37, 2.68, 40.41], [-0.11, 6.67, 40.26], [-0.89, 4.57, 39.97], [-2.31, 6.87, 39.71], [-3.05, 4.79, 39.55], [-5.3, 4.44, 38.97], [-2.96, 1.8, 38.82], [0.97, 5.8, 38.24], [0.07, 3.8, 38.08], [-2.36, 3.2, 37.75], [-3.54, 5.63, 37.17], [-4.82, 3.56, 36.86], [-1.41, 7.47, 36.76], [-2.0, 5.82, 36.14], [-0.63, 4.6, 35.98], [-1.62, 2.6, 35.41], [-3.83, 2.47, 35.27], [-5.42, 4.64, 35.01], [-4.24, 0.35, 34.67], [-2.76, 6.34, 34.51], [-2.03, 3.55, 33.46], [-4.51, 3.51, 33.34], [0.4, 5.58, 33.04], [-1.11, 7.77, 32.56], [-1.76, 5.63, 32.6], [-4.02, 5.27, 31.86], [-1.68, 2.66, 31.83], [-3.49, 2.68, 31.41], [1.33, 4.85, 31.13], [-0.8, 4.06, 30.99]], "largest_force_eV_per_A": 0.078}, "notes_on_the_results": {"warnings": ["The joined cell has rearranged, moving an atom of Mg in Mg₃Sb₂ by 1.7 Å, and another search could end elsewhere."]}, "run_times": ["structure search with the learned potential PET-MAD and D3 (190 atoms): 318 s on 16 vCPUs (Intel Xeon).", "r²SCAN+rVV10 potentials and edges of a bulk crystal in our DFT code, 2 runs (5 to 20 atoms): 9 s each on 16 vCPUs (AMD EPYC).", "HSE06 band edges of a bulk crystal in our DFT code (5 atoms): 8 s on 16 vCPUs (AMD EPYC).", "HSE06 band edges of a bulk crystal in our DFT code (20 atoms): 7 s on 60 vCPUs (AMD EPYC).", "r²SCAN+rVV10 relaxation of a slab in our DFT code, 3 runs (70 to 190 atoms): 69 to 1,260 s each on 16 vCPUs (AMD EPYC, Intel Xeon).", "r²SCAN+rVV10 single point of a slab in our DFT code, 3 runs (70 to 190 atoms): 142 to 576 s each on 16 vCPUs (AMD EPYC, Intel Xeon)."]}